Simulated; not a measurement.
{"material": "LuNi2Ge2", "structure_type": "space group I4/mmm", "space_group": "I4/mmm (139)", "method": "Plane-wave PAW DFT, on a perfect, fully ordered crystal. r²SCAN, PBEsol and RPBE each relaxed it at 0 K within its space group, and searched its primitive cell for a lower electronic or magnetic state. Each keeps its own lattice. The main method is r²SCAN, whose lattice and moments any further method takes, with no such search. Spin–orbit coupling is left out unless it's named. The values are thermal means at 295 K over the interpolated bands' Fermi surface, of both spins. ρλ is the resistivity times the mean free path if every state has the same path, and at equal specularity and reflection a lower one usually means that walls and grain boundaries cost less. Its mean is that of the mean conductivity. The ballistic conductance is per area of the named plane. Sheets are counted in the double-zone scheme where the space group sticks bands together. These values have no lab check of their own.", "conventional_cell_by_method": {"r²SCAN": {"a_A": 3.9826, "c_A": 9.7161}, "PBEsol": {"a_A": 3.9609, "c_A": 9.6825}, "RPBE": {"a_A": 4.0657, "c_A": 9.8723}}, "primitive_cell_in_r²SCAN": {"vectors_A": [[-1.9913, 1.9913, 4.858], [1.9913, -1.9913, 4.858], [1.9913, 1.9913, -4.858]], "fractional_sites": [["Lu", 0.0, 0.0, 0.0], ["Ni", 0.75, 0.25, 0.5], ["Ni", 0.25, 0.75, 0.5], ["Ge", 0.3731, 0.3731, 0.0], ["Ge", 0.6269, 0.6269, 0.0]]}, "by_method": {"r²SCAN": {"rho_lambda_1e-16_ohm_m2": {"along a": 12.2, "along c": 8.52, "mean": 10.7}, "ballistic_conductance_1e15_S_m2": {"(001)": 0.777, "(100)": 0.643, "(110)": 0.623, "(101)": 0.686, "(111)": 0.646, "mean over all planes": 0.702}, "area_of_both_spins_per_A2": 28.6, "mean_speed_1e5_m_s": 5.54, "states_per_eV_and_atom": 0.604}, "PBEsol": {"rho_lambda_1e-16_ohm_m2": {"along a": 12.1, "along c": 8.17, "mean": 10.4}, "ballistic_conductance_1e15_S_m2": {"(001)": 0.804, "(100)": 0.65, "(110)": 0.629, "(101)": 0.698, "(111)": 0.658, "mean over all planes": 0.718}, "area_of_both_spins_per_A2": 29.3, "mean_speed_1e5_m_s": 5.28, "states_per_eV_and_atom": 0.644}, "RPBE": {"rho_lambda_1e-16_ohm_m2": {"along a": 12.7, "along c": 8.8, "mean": 11.1}, "ballistic_conductance_1e15_S_m2": {"(001)": 0.753, "(100)": 0.619, "(110)": 0.601, "(101)": 0.661, "(111)": 0.625, "mean over all planes": 0.678}, "area_of_both_spins_per_A2": 27.6, "mean_speed_1e5_m_s": 5.19, "states_per_eV_and_atom": 0.656}, "r²SCAN with spin–orbit coupling": {"rho_lambda_1e-16_ohm_m2": {"along a": 12.3, "along c": 8.68, "mean": 10.8}, "ballistic_conductance_1e15_S_m2": {"(001)": 0.765, "(100)": 0.639, "(110)": 0.619, "(101)": 0.68, "(111)": 0.643, "mean over all planes": 0.695}, "area_of_both_spins_per_A2": 28.3, "mean_speed_1e5_m_s": 5.48, "states_per_eV_and_atom": 0.604}, "LAK": {"rho_lambda_1e-16_ohm_m2": {"along a": 12.2, "along c": 8.55, "mean": 10.7}, "ballistic_conductance_1e15_S_m2": {"(001)": 0.774, "(100)": 0.645, "(110)": 0.623, "(101)": 0.687, "(111)": 0.646, "mean over all planes": 0.702}, "area_of_both_spins_per_A2": 28.6, "mean_speed_1e5_m_s": 5.5, "states_per_eV_and_atom": 0.607}, "TASK": {"rho_lambda_1e-16_ohm_m2": {"along a": 12.1, "along c": 8.8, "mean": 10.8}, "ballistic_conductance_1e15_S_m2": {"(001)": 0.76, "(100)": 0.648, "(110)": 0.625, "(101)": 0.682, "(111)": 0.644, "mean over all planes": 0.696}, "area_of_both_spins_per_A2": 28.4, "mean_speed_1e5_m_s": 5.88, "states_per_eV_and_atom": 0.564}, "HSE06": {"rho_lambda_1e-16_ohm_m2": {"along a": 12.4, "along c": 8.0, "mean": 10.5}, "ballistic_conductance_1e15_S_m2": {"(001)": 0.819, "(100)": 0.647, "(110)": 0.624, "(101)": 0.691, "(111)": 0.647, "mean over all planes": 0.716}, "area_of_both_spins_per_A2": 29.2, "mean_speed_1e5_m_s": 7.4, "states_per_eV_and_atom": 0.448}}, "mean_rho_lambda": {"range_across_methods_as_percent_of_their_mean": 5.8, "over_copper's_in_the_same_functional": {"r²SCAN": 1.63, "PBEsol": 1.6, "RPBE": 1.6, "r²SCAN with spin–orbit coupling": 1.64, "LAK": 1.62, "TASK": 1.64, "HSE06": 1.59}}, "sheets_in_r²SCAN_at_0_K_with_at_least_1_percent_of_the_area": [{"copies": 1, "form": "open", "percent_of_the_area": 50.0, "mean_speed_1e5_m_s": 4.96}, {"copies": 1, "form": "open", "percent_of_the_area": 25.0, "mean_speed_1e5_m_s": 4.52}, {"copies": 1, "form": "closed, around holes", "percent_of_the_area": 22.0, "mean_speed_1e5_m_s": 8.26}, {"copies": 4, "form": "closed, around electrons", "percent_of_the_area": 3.8, "mean_speed_1e5_m_s": 4.07}], "percent_of_the_projected_states_within_0.1_eV_of_the_Fermi_level_in_r²SCAN": {"Lu s": 1, "Lu d": 22, "Ni s": 1, "Ni p": 2, "Ni d": 51, "Ge s": 2, "Ge p": 21}, "run_times": ["r²SCAN relaxation of the crystal, with a search for lower electronic states, in the DFT code (5 atoms): 210 s on 32 vCPUs (AMD EPYC).", "PBEsol relaxation of the crystal, with a search for lower electronic states, in the DFT code (5 atoms): 250 s on 32 vCPUs (AMD EPYC 9755).", "RPBE relaxation of the crystal, with a search for lower electronic states, in the DFT code (5 atoms): 240 s on 32 vCPUs (Intel Xeon).", "r²SCAN Fermi surface, in the DFT code (5 atoms): 58 s on 16 vCPUs (AMD EPYC 9755).", "PBEsol Fermi surface, in the DFT code (5 atoms): 22 s on 16 vCPUs (Intel Xeon 6975P-C).", "RPBE Fermi surface, in the DFT code (5 atoms): 20 s on 16 vCPUs (Intel Xeon 6975P-C).", "r²SCAN with spin–orbit coupling Fermi surface, in the DFT code (5 atoms): 100 s on 16 vCPUs (Intel Xeon 6975P-C).", "LAK Fermi surface, in the DFT code (5 atoms): 48 s on 16 vCPUs (Intel Xeon Platinum 8488C).", "TASK Fermi surface, in the DFT code (5 atoms): 40 s on 16 vCPUs (Intel Xeon 6975P-C).", "HSE06 Fermi surface, in the DFT code (5 atoms): 98 s on 16 vCPUs (AMD EPYC 9755)."]}